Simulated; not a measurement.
{"material": "Pnma MoO₃(100) on P2₁/m HfS₃(001)", "family": "junctions of semiconductors and insulators", "design": {"substrate": "HfS3", "film": "MoO3", "fit": 1}, "method": "One abrupt interface between two stoichiometric slabs in vacuum, at 0 K, with the film strained to the substrate. Indices are on the axes of each space group's standard setting. Each crystal was relaxed beforehand in r²SCAN+rVV10 in VASP. The learned potential PET-MAD ranked its faces and endings, and with D3 chose the arrangement, and but for magnetic metals and some other magnets set the film's thinning and inner displacements and each slab's far face, which DFT holds as they are. r²SCAN+rVV10 in our DFT code (PAW, 480 eV, dipole correction) relaxed up to 6 Å on each side of the interface, and the same atoms of each slab alone, for up to three pairs of endings. The values are those of the pair with the highest work of separation less the cost of its two cuts, which is the potential's less what the bare slabs gain in DFT. Band edges are those of the unstrained bulk crystals in HSE06, plus any spin–orbit shift from r²SCAN in VASP, lined up by the atoms' potentials in each slab's middle, and followed to the interface along any field there.", "check_against_measurements": {"summary": "The valence offsets were compared with published measurements on 103 pairs, whatever face was measured, and the conduction offsets on 40, many of them derived from measured gaps. They were 0.91 and 0.93 eV off (root mean square). Half of the valence offsets were within 0.38 eV, but 19 missed by over 1 eV, and the worst by 3.9 eV. Sorted afterwards, those with a face that is said to be made neutral by a partly filled plane, or with a warning of a field, did no better than predicting no change, and those with a gap of over 6 eV were about 1.2 eV off. The work and the dipole are unchecked. About a fifth of the library was added after this comparison: most of its magnets, ordered alloys and semimetals, every crystal of over 24 atoms, and those with Pr, Nd or a noble gas.", "properties": {"valence offset": {"bar": "missed, with a mean error in a change of 0.92 eV, against a bar of 0.35 and 1.76 for predicting no change", "least_change_taken_as_resolved": "0.95 eV"}, "conduction offset": {"bar": "missed, with a mean error in a change of 0.70 eV, against a bar of 0.35 and 1.42 for predicting no change", "least_change_taken_as_resolved": "0.95 eV"}}}, "warnings": ["Nothing tests how far the two crystals would react in time, or whether this interface could be grown. Other faces, endings or oxygen contents can give very different values."], "substrate": {"formula": "HfS3", "space_group": "P2_1/m", "lattice_lengths_A": [5.096, 3.591, 8.996], "face": "(001)", "cells_in_the_ending": 1, "outer_planes_before_relaxing": "S₂, Hf at 1.6 Å, S at 2.5 Å", "on_the_relaxed_bare_face": "each element's outermost atom lies at a depth of 0.0 Å for S and 1.6 Å for Hf", "hse06_gap_eV": 1.94, "r2scan_rvv10_gap_without_spin_orbit_coupling_eV": 1.41, "spin_orbit_coupling_included": true, "bare_ionisation_energy_eV": 6.54, "bare_electron_affinity_eV": 4.6}, "film": {"formula": "MoO3", "space_group": "Pnma", "lattice_lengths_A": [13.616, 3.687, 3.901], "face": "(100)", "cells_in_the_ending": 1, "outer_planes_before_relaxing": "O, MoO at 1.8 Å, O at 2.2 Å", "on_the_relaxed_bare_face": "each element's outermost atom lies at a depth of 0.0 Å for O and 1.7 Å for Mo", "note": "The lattice lengths are the unstrained crystal's, and the bare levels the strained film's.", "hse06_gap_eV": 3.2, "r2scan_rvv10_gap_without_spin_orbit_coupling_eV": 2.25, "spin_orbit_coupling_included": true, "bare_ionisation_energy_eV": 9.57, "bare_electron_affinity_eV": 6.36}, "fit": "4 cells of MoO₃(100) on 3 of HfS₃(001), with [010] along [010], in 54.9 Å² and 168 atoms; the film is strained by −2.0% and −2.6% in the plane and +3.1% along its normal", "values": {"valence_offset_eV": -2.52, "conduction_offset_eV": -1.26, "work_of_separation_J_per_m2": 0.24, "shortest_distance_across_A": 3.16, "interface_dipole_eV": 0.5, "alignment": "staggered (type II), with the lower conduction edge in MoO₃ and the higher valence edge in HfS₃"}, "standard_errors": {}, "definitions": {"valence_offset_eV": "The film's valence edge less the substrate's.", "conduction_offset_eV": "The film's conduction edge less the substrate's.", "work_of_separation_J_per_m2": "The energy to part the interface into two relaxed slabs, with the film still strained.", "shortest_distance_across_A": "The shortest distance between an atom of the substrate and one of the film.", "interface_dipole_eV": "How far joining raises the film's levels against the substrate's, from where a common vacuum level puts them."}, "search": ["the learned potential PET-MAD, with D3's dispersion, relaxed 32 placings, and has a work of separation of 0.37 J/m² for this one", "HfS₃ ends, before relaxing and in one cell of its face, in S₂, Hf at 1.6 Å, S at 2.5 Å", "MoO₃ ends, before relaxing and in one cell of its face, in O, MoO at 1.8 Å, O at 2.2 Å"], "other_endings": [], "bonding": "shortest distance across 3.16 Å (O–S, the film's atom first); contacts within 1.17 times their covalent radii and 0.7 Å of both atoms' shortest: none", "structure": {"cell_A": [[3.591, 0.0, 0.0], [0.0, 15.287, 0.0], [0.0, 0.0, 60.48]], "symbols": "S S Hf S S Hf S S S S Hf S S Hf S S S S Hf S S Hf S S S S Hf S S Hf S S S S Hf S S Hf S S S S Hf S S Hf S S S S Hf S S Hf S S S S Hf S S Hf S S S S Hf S S Hf S S O Mo O O O O Mo O O Mo O O O O Mo O O Mo O O O O Mo O O Mo O O O O Mo O O Mo O O O O Mo O O Mo O O O O Mo O O Mo O O O O Mo O O Mo O O O O Mo O O Mo O O O O Mo O O Mo O O O O Mo O O Mo O O O O Mo O O Mo O O O O Mo O", "substrate_atoms": 72, "positions_from_the_learned_potential_A": [[0.9, 4.94, 6.89], [0.89, 1.92, 6.9], [2.69, 0.88, 8.45], [2.69, 3.43, 9.35], [0.9, 0.87, 10.3], [0.9, 3.42, 11.19], [2.69, 2.38, 12.74], [2.69, 4.45, 12.76], [0.9, 1.02, 15.8], [0.9, 3.1, 15.81], [2.69, 2.05, 17.36], [2.69, 4.6, 18.26], [0.9, 2.05, 19.21], [0.9, 4.6, 20.11], [2.69, 3.56, 21.66], [2.69, 0.54, 21.67], [0.9, 2.2, 24.72], [0.9, 4.28, 24.73], [2.69, 3.23, 26.28], [2.7, 0.69, 27.16], [0.9, 3.23, 28.12], [0.9, 0.69, 29.03], [2.7, 4.75, 30.56], [2.69, 1.69, 30.59], [0.9, 10.03, 6.89], [0.89, 7.01, 6.9], [2.69, 5.97, 8.45], [2.69, 8.52, 9.35], [0.9, 5.97, 10.3], [0.9, 8.52, 11.19], [2.69, 7.48, 12.74], [2.69, 9.55, 12.76], [0.9, 6.12, 15.8], [0.9, 8.19, 15.81], [2.69, 7.15, 17.36], [2.69, 9.7, 18.26], [0.9, 7.15, 19.21], [0.9, 9.7, 20.11], [2.69, 8.65, 21.66], [2.69, 5.63, 21.67], [0.9, 7.3, 24.72], [0.9, 9.37, 24.73], [2.69, 8.33, 26.28], [2.7, 5.78, 27.16], [0.9, 8.33, 28.12], [0.9, 5.78, 29.03], [2.7, 9.85, 30.58], [2.69, 6.82, 30.54], [0.9, 15.13, 6.89], [0.89, 12.11, 6.9], [2.69, 11.07, 8.45], [2.69, 13.62, 9.35], [0.9, 11.07, 10.3], [0.9, 13.61, 11.19], [2.69, 12.57, 12.74], [2.69, 14.64, 12.76], [0.9, 11.22, 15.8], [0.9, 13.29, 15.81], [2.69, 12.25, 17.36], [2.69, 14.79, 18.26], [0.9, 12.24, 19.21], [0.9, 14.79, 20.11], [2.69, 13.75, 21.66], [2.69, 10.73, 21.67], [0.9, 12.39, 24.72], [0.9, 14.47, 24.73], [2.69, 13.42, 26.28], [2.7, 10.87, 27.17], [0.9, 13.42, 28.11], [0.9, 10.87, 29.03], [2.7, 14.91, 30.51], [2.69, 11.92, 30.54], [2.66, 7.3, 53.59], [2.66, 7.17, 51.93], [2.66, 5.43, 51.67], [0.86, 7.44, 51.33], [2.66, 3.56, 49.45], [0.86, 5.57, 49.14], [0.87, 3.84, 48.87], [0.86, 3.73, 47.2], [2.68, 5.64, 46.56], [2.67, 5.77, 44.89], [2.67, 3.67, 44.63], [0.88, 5.49, 44.3], [2.68, 5.55, 42.44], [0.89, 7.36, 42.12], [0.89, 5.27, 41.85], [0.89, 5.38, 40.18], [2.7, 7.27, 39.54], [2.69, 7.17, 37.88], [2.69, 5.43, 37.59], [0.9, 7.43, 37.26], [2.69, 3.57, 35.3], [0.9, 5.57, 34.93], [0.9, 3.83, 34.72], [0.9, 3.64, 33.05], [2.66, 3.47, 53.59], [2.66, 3.35, 51.93], [2.66, 1.61, 51.67], [0.86, 3.62, 51.33], [2.66, 15.03, 49.45], [0.86, 1.75, 49.14], [0.87, 0.02, 48.87], [0.86, 15.19, 47.2], [2.68, 1.82, 46.56], [2.67, 1.95, 44.89], [2.67, 15.14, 44.63], [0.88, 1.67, 44.3], [2.68, 1.73, 42.44], [0.89, 3.54, 42.12], [0.89, 1.45, 41.85], [0.89, 1.56, 40.18], [2.7, 3.45, 39.54], [2.7, 3.35, 37.87], [2.69, 1.61, 37.59], [0.9, 3.62, 37.26], [2.69, 15.02, 35.3], [0.9, 1.75, 35.04], [0.9, 0.03, 34.73], [0.9, 15.24, 33.05], [2.66, 14.94, 53.59], [2.66, 14.81, 51.93], [2.66, 13.07, 51.67], [0.86, 15.08, 51.33], [2.66, 11.2, 49.45], [0.86, 13.22, 49.14], [0.87, 11.49, 48.87], [0.86, 11.37, 47.2], [2.68, 13.29, 46.56], [2.67, 13.42, 44.89], [2.67, 11.32, 44.63], [0.88, 13.14, 44.3], [2.68, 13.2, 42.44], [0.89, 15.01, 42.12], [0.89, 12.91, 41.85], [0.89, 13.02, 40.18], [2.7, 14.92, 39.54], [2.7, 14.81, 37.88], [2.69, 13.08, 37.59], [0.9, 15.07, 37.27], [2.69, 11.21, 35.3], [0.9, 13.21, 34.92], [0.9, 11.47, 34.72], [0.9, 11.28, 33.06], [2.66, 11.12, 53.59], [2.66, 10.99, 51.93], [2.66, 9.25, 51.67], [0.86, 11.26, 51.33], [2.66, 7.38, 49.45], [0.86, 9.4, 49.14], [0.87, 7.67, 48.87], [0.86, 7.55, 47.2], [2.68, 9.47, 46.56], [2.67, 9.59, 44.89], [2.67, 7.5, 44.63], [0.88, 9.31, 44.3], [2.68, 9.38, 42.44], [0.89, 11.18, 42.12], [0.89, 9.09, 41.85], [0.89, 9.2, 40.18], [2.7, 11.09, 39.54], [2.7, 10.99, 37.88], [2.69, 9.25, 37.59], [0.9, 11.26, 37.26], [2.69, 7.38, 35.29], [0.9, 9.39, 35.03], [0.9, 7.67, 34.72], [0.9, 7.6, 33.05]], "relaxed_positions_A": [[0.9, 4.94, 6.89], [0.89, 1.92, 6.9], [2.69, 0.88, 8.45], [2.69, 3.43, 9.35], [0.9, 0.87, 10.3], [0.9, 3.42, 11.19], [2.69, 2.38, 12.74], [2.69, 4.45, 12.76], [0.9, 1.02, 15.8], [0.9, 3.1, 15.81], [2.69, 2.05, 17.36], [2.69, 4.6, 18.26], [0.9, 2.05, 19.21], [0.9, 4.6, 20.11], [2.69, 3.56, 21.66], [2.69, 0.54, 21.67], [0.9, 2.2, 24.72], [0.9, 4.28, 24.73], [2.69, 3.23, 26.28], [2.69, 0.69, 27.18], [0.9, 3.23, 28.13], [0.9, 0.69, 29.04], [2.69, 4.75, 30.59], [2.69, 1.71, 30.63], [0.9, 10.03, 6.89], [0.89, 7.01, 6.9], [2.69, 5.97, 8.45], [2.69, 8.52, 9.35], [0.9, 5.97, 10.3], [0.9, 8.52, 11.19], [2.69, 7.48, 12.74], [2.69, 9.55, 12.76], [0.9, 6.12, 15.8], [0.9, 8.19, 15.81], [2.69, 7.15, 17.36], [2.69, 9.7, 18.26], [0.9, 7.15, 19.21], [0.9, 9.7, 20.11], [2.69, 8.65, 21.66], [2.69, 5.63, 21.67], [0.9, 7.3, 24.72], [0.9, 9.37, 24.73], [2.69, 8.33, 26.28], [2.69, 5.78, 27.18], [0.9, 8.33, 28.13], [0.9, 5.78, 29.03], [2.69, 9.85, 30.62], [2.69, 6.83, 30.57], [0.9, 15.13, 6.89], [0.89, 12.11, 6.9], [2.69, 11.07, 8.45], [2.69, 13.62, 9.35], [0.9, 11.07, 10.3], [0.9, 13.61, 11.19], [2.69, 12.57, 12.74], [2.69, 14.64, 12.76], [0.9, 11.22, 15.8], [0.9, 13.29, 15.81], [2.69, 12.25, 17.36], [2.69, 14.79, 18.26], [0.9, 12.24, 19.21], [0.9, 14.79, 20.11], [2.69, 13.75, 21.66], [2.69, 10.73, 21.67], [0.9, 12.39, 24.72], [0.9, 14.47, 24.73], [2.69, 13.42, 26.28], [2.69, 10.87, 27.19], [0.9, 13.42, 28.13], [0.9, 10.87, 29.05], [2.69, 14.91, 30.56], [2.69, 11.93, 30.58], [2.66, 7.3, 53.58], [2.66, 7.17, 51.92], [2.66, 5.44, 51.66], [0.86, 7.45, 51.32], [2.66, 3.57, 49.44], [0.86, 5.58, 49.12], [0.86, 3.85, 48.86], [0.86, 3.73, 47.19], [2.68, 5.65, 46.54], [2.67, 5.78, 44.87], [2.67, 3.68, 44.61], [0.88, 5.5, 44.29], [2.68, 5.56, 42.43], [0.89, 7.37, 42.11], [0.89, 5.27, 41.84], [0.89, 5.39, 40.17], [2.7, 7.28, 39.52], [2.7, 7.16, 37.86], [2.7, 5.42, 37.59], [0.9, 7.43, 37.27], [2.7, 3.57, 35.4], [0.9, 5.57, 35.0], [0.9, 3.82, 34.8], [0.9, 3.64, 33.14], [2.66, 3.48, 53.58], [2.66, 3.35, 51.92], [2.66, 1.61, 51.66], [0.86, 3.62, 51.32], [2.66, 15.03, 49.44], [0.86, 1.76, 49.12], [0.86, 0.03, 48.86], [0.86, 15.2, 47.19], [2.68, 1.83, 46.54], [2.67, 1.95, 44.87], [2.67, 15.14, 44.61], [0.88, 1.68, 44.29], [2.68, 1.74, 42.43], [0.89, 3.55, 42.11], [0.89, 1.45, 41.84], [0.89, 1.56, 40.17], [2.7, 3.46, 39.52], [2.7, 3.34, 37.86], [2.69, 1.6, 37.59], [0.9, 3.63, 37.27], [2.7, 15.02, 35.4], [0.9, 1.75, 35.12], [0.9, 0.02, 34.81], [0.9, 15.25, 33.15], [2.66, 14.94, 53.58], [2.66, 14.82, 51.92], [2.66, 13.08, 51.66], [0.86, 15.09, 51.32], [2.66, 11.21, 49.44], [0.86, 13.22, 49.12], [0.86, 11.49, 48.86], [0.86, 11.38, 47.19], [2.68, 13.29, 46.54], [2.67, 13.42, 44.87], [2.67, 11.32, 44.61], [0.88, 13.14, 44.29], [2.68, 13.2, 42.43], [0.89, 15.01, 42.11], [0.89, 12.92, 41.84], [0.89, 13.03, 40.17], [2.7, 14.92, 39.52], [2.7, 14.8, 37.86], [2.69, 13.07, 37.59], [0.9, 15.08, 37.27], [2.7, 11.21, 35.41], [0.9, 13.22, 35.02], [0.9, 11.47, 34.81], [0.9, 11.29, 33.15], [2.66, 11.12, 53.58], [2.66, 11.0, 51.92], [2.66, 9.26, 51.66], [0.86, 11.27, 51.32], [2.66, 7.39, 49.44], [0.86, 9.4, 49.12], [0.86, 7.67, 48.86], [0.86, 7.55, 47.19], [2.68, 9.47, 46.54], [2.67, 9.6, 44.87], [2.67, 7.5, 44.61], [0.88, 9.32, 44.29], [2.68, 9.38, 42.43], [0.89, 11.19, 42.11], [0.89, 9.09, 41.84], [0.89, 9.21, 40.17], [2.7, 11.1, 39.52], [2.7, 10.98, 37.86], [2.7, 9.25, 37.59], [0.9, 11.27, 37.27], [2.7, 7.37, 35.39], [0.9, 9.4, 35.12], [0.9, 7.66, 34.8], [0.9, 7.61, 33.14]], "largest_force_eV_per_A": 0.057}, "run_times": ["structure search with the learned potential PET-MAD and D3 (168 atoms): 430 s on 16 vCPUs (AMD EPYC).", "r²SCAN+rVV10 potentials and edges of a bulk crystal in our DFT code, 2 runs (8 to 16 atoms): 6 to 7 s each on 16 vCPUs (AMD EPYC, Intel Xeon).", "HSE06 band edges of a bulk crystal in our DFT code, 2 runs (8 to 16 atoms): 13 s each on 16 vCPUs (Intel Xeon).", "r²SCAN+rVV10 relaxation of a slab in our DFT code, 3 runs (72 to 168 atoms): 277 to 2,277 s each on 16 vCPUs (Intel Xeon).", "r²SCAN+rVV10 single point of a slab in our DFT code, 3 runs (72 to 168 atoms): 74 to 298 s each on 16 vCPUs (Intel Xeon)."]}